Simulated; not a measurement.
{"material": "P4/mmm TaRu(111) on C2/m Sc₂Si₂O₇(010)", "family": "metals on semiconductors and insulators", "design": {"substrate": "Sc2Si2O7", "film": "TaRu", "fit": 1}, "method": "One abrupt interface between two stoichiometric slabs in vacuum, at 0 K, with the film strained to the substrate. Indices are on the axes of each space group's standard setting. Each crystal was relaxed beforehand in r²SCAN+rVV10 in VASP. The learned potential PET-MAD ranked its faces and endings, and with D3 chose the arrangement, and but for magnetic metals and some other magnets set the film's thinning and inner displacements and each slab's far face, which DFT holds as they are. r²SCAN+rVV10 in our DFT code (PAW, 480 eV, dipole correction) relaxed up to 6 Å on each side of the interface, and the same atoms of each slab alone, for up to three pairs of endings. The values are those of the pair with the highest work of separation less the cost of its two cuts, which is the potential's less what the bare slabs gain in DFT. Band edges are those of the unstrained bulk crystals in HSE06, plus any spin–orbit shift from r²SCAN in VASP, lined up by the atoms' potentials in each slab's middle, and followed to the interface along any field there.", "check_against_measurements": {"summary": "The barriers were compared with published measurements on 249 pairs, whatever face was measured and with a pair's two barriers related by its measured gap, and were 0.45 eV off for electrons and 0.53 for holes (root mean square), with the largest misses on wide gaps. Their differences between two substrates under one metal beat predicting none, though for electrons only narrowly without the gaps of over 5 eV, but those between two metals on one substrate didn't: they were 0.44 eV off against 0.38, though 70% of those measured at 0.2 eV or more had the right sign. The works were compared with those of 62 pairs, mostly from liquid drops on ceramics or glass and then raised by 28% (the median by which the solid metals' calculated surface energies exceed their liquids' measured surface tensions), and were 0.76 J/m² too high on average, most of all on nitrides, SiC and diamond, and their differences were worse than predicting none (1.04 against 0.54 J/m²). The dipole is unchecked. Where two metals' barriers were calculated to differ by 0.65 eV or more, the measured difference was typically a third of that, so a ranking of metals is the calculation's, and may not hold in real contacts. The 25 electron barriers that were calculated at 0.6 eV or less, with 1.5 eV or more for holes, were 0.5 eV too low on average. About a fifth of the library was added after this comparison: most of its magnets, ordered alloys and semimetals, every crystal of over 24 atoms, and those with Pr, Nd or a noble gas. Eleven electron barriers with those metals, seven of them Cr's, were then 0.77 eV off, or 0.43 without Cr on BN, which was 2.2 eV too low. Three more were stopped unfinished.", "properties": {"electron barrier": {"bar": "missed, with an error in a change of substrate of 0.63 eV, against a bar of 0.40 and 1.31 for predicting no change", "least_change_taken_as_resolved": "0.65 eV"}, "hole barrier": {"bar": "missed, with an error in a change of substrate of 0.80 eV, against a bar of 0.40 and 1.71 for predicting no change", "least_change_taken_as_resolved": "0.8 eV"}}, "failed": {"a barrier's change between two metals on one substrate": "an error of 0.44 eV, against a bar of 0.40 and 0.38 for predicting no change", "work of separation": "an error in a change of 1.04 J/m², against a bar of 0.45 and 0.54 for predicting no change"}}, "known_limit": "Against measurements of liquid metals on crystals with a gap, this method's works of separation did worse than predicting no change. They are those of ideal, clean faces, and can be many times the measured ones, above all on diamond, SiC and nitrides.", "warnings": ["Nothing tests how far the two crystals would react in time, or whether this interface could be grown. Other faces, endings or oxygen contents can give very different values."], "substrate": {"formula": "Sc2Si2O7", "space_group": "C2/m", "lattice_lengths_A": [6.513, 8.496, 4.681], "face": "(010)", "cells_in_the_ending": 1, "outer_planes_before_relaxing": "ScO₂, Si₂O₃ at 1.6 Å, ScO₂ at 3.1 Å", "on_the_relaxed_bare_face": "each element's outermost atom lies at a depth of 0.0 Å for O, 0.1 Å for Sc and 1.3 Å for Si", "hse06_gap_eV": 6.39, "r2scan_rvv10_gap_without_spin_orbit_coupling_eV": 4.94, "spin_orbit_coupling_included": false, "bare_ionisation_energy_eV": 7.29, "bare_electron_affinity_eV": 0.9}, "film": {"formula": "TaRu", "space_group": "P4/mmm", "lattice_lengths_A": [3.042, 3.042, 3.378], "face": "(111)", "cells_in_the_ending": 1, "outer_planes_before_relaxing": "Ta, Ru at 0.9 Å, Ta at 1.8 Å, Ru at 2.7 Å", "on_the_relaxed_bare_face": "each element's outermost atom lies at a depth of 0.0 Å for Ta and 0.8 Å for Ru", "note": "The lattice lengths are the unstrained crystal's, and the bare levels the strained film's.", "bare_work_function_eV": 3.42}, "fit": "5 cells of TaRu(111) on 3 of Sc₂Si₂O₇(010), with [10-1] along [001], in 89.2 Å² and 235 atoms; the film is strained by +4.1% and −0.5% in the plane and −1.7% along its normal", "values": {"electron_barrier_eV": 1.57, "hole_barrier_eV": 4.82, "work_of_separation_J_per_m2": 2.52, "shortest_distance_across_A": 1.98, "interface_dipole_eV": 0.95}, "standard_errors": {}, "definitions": {"electron_barrier_eV": "The substrate's conduction edge less the Fermi level.", "hole_barrier_eV": "The Fermi level less the substrate's valence edge.", "work_of_separation_J_per_m2": "The energy to part the interface into two relaxed slabs, with the film still strained.", "shortest_distance_across_A": "The shortest distance between an atom of the substrate and one of the film.", "interface_dipole_eV": "How far joining raises the film's levels against the substrate's, from where a common vacuum level puts them."}, "search": ["the learned potential PET-MAD, with D3's dispersion, relaxed 32 placings of 2 pairs of endings, and has a work of separation of 2.79 J/m² for this one", "Sc₂Si₂O₇ ends, before relaxing and in one cell of its face, in ScO₂, Si₂O₃ at 1.6 Å, ScO₂ at 3.1 Å", "TaRu ends, before relaxing and in one cell of its face, in Ta, Ru at 0.9 Å, Ta at 1.8 Å, Ru at 2.7 Å"], "other_endings": ["in the same DFT with TaRu ending in Ru, Ta at 0.9 Å, Ru at 1.8 Å, Ta at 2.7 Å, which ranks 0.55 J/m² behind: electron barrier 1.98 eV, hole barrier 4.41 eV, dipole +1.60 eV and work of separation 1.98 J/m², with a bare work function of 4.48 eV for TaRu and Ru–O nearest across (its joined cell's furthest atom, of Sc, moved 0.73 Å)"], "bonding": "shortest distance across 1.98 Å (Ta–O, the film's atom first); contacts within 1.17 times their covalent radii and 0.7 Å of both atoms' shortest: Ta–O 6.7 per nm² at 1.98–2.21 Å, Ru–Sc 4.5 per nm² at 2.65–3.43 Å, Ta–Sc 2.2 per nm² at 3.19–3.44 Å", "structure": {"cell_A": [[4.681, 0.0, 0.0], [0.382, 19.059, 0.0], [0.0, 0.0, 46.08]], "symbols": "Sc O O Si Si O O O O O Sc Sc O O Si Si O O O O O Sc Sc O O Si Si O O O O O Sc Sc O O Si Si O O O O O Sc Sc O O Si Si O O O O O Sc Sc O O Si Si O O O O O Sc Sc O O Si Si O O O O O Sc Sc O O Si Si O O O O O Sc Sc O O Si Si O O O O O Sc Sc O O Si Si O O O O O Sc Sc O O Si Si O O O O O Sc Sc O O Si Si O O O O O Sc Sc O O Si Si O O O O O Sc Sc O O Si Si O O O O O Sc Sc O O Si Si O O O O O Sc Ru Ta Ru Ta Ru Ta Ru Ta Ru Ta Ru Ta Ru Ta Ru Ta Ru Ta Ru Ta Ru Ta Ru Ta Ru Ta Ru Ta Ru Ta Ru Ta Ru Ta Ru Ta Ru Ta Ru Ta Ru Ta Ru Ta Ru Ta Ru Ta Ru Ta Ru Ta Ru Ta Ru Ta Ru Ta Ru Ta Ru Ta Ru Ta Ru Ta Ru Ta Ru Ta", "substrate_atoms": 165, "positions_from_the_learned_potential_A": [[3.96, 3.18, 6.66], [0.71, 1.76, 6.58], [2.53, 4.6, 6.58], [1.69, 4.95, 7.91], [1.56, 1.4, 7.91], [2.72, 19.06, 7.77], [0.4, 3.93, 8.11], [2.84, 2.42, 8.11], [2.59, 4.91, 9.28], [0.65, 1.44, 9.28], [3.96, 3.18, 9.69], [4.68, 0.0, 10.62], [4.61, 4.68, 10.94], [3.31, 1.67, 10.93], [2.37, 1.75, 12.26], [0.87, 4.6, 12.26], [1.62, 3.18, 12.26], [1.16, 0.67, 12.26], [2.09, 5.68, 12.26], [3.3, 1.67, 13.6], [4.63, 4.68, 13.6], [0.0, -0.0, 13.88], [3.96, 3.18, 14.89], [0.66, 1.5, 15.17], [2.59, 4.85, 15.17], [1.66, 4.93, 16.51], [1.59, 1.42, 16.51], [2.34, -0.0, 16.51], [0.44, 3.85, 16.51], [2.81, 2.5, 16.51], [2.59, 4.85, 17.85], [0.66, 1.5, 17.85], [3.96, 3.18, 18.13], [0.0, -0.0, 19.14], [4.63, 4.68, 19.42], [3.3, 1.67, 19.42], [2.37, 1.75, 20.76], [0.87, 4.6, 20.76], [1.62, 3.18, 20.76], [1.16, 0.67, 20.76], [2.09, 5.68, 20.76], [3.27, 1.67, 22.1], [4.62, 4.68, 22.11], [5.06, 19.05, 22.33], [3.9, 3.17, 23.32], [0.6, 1.56, 23.57], [2.59, 4.86, 23.73], [1.62, 4.84, 25.03], [1.53, 1.34, 24.87], [2.73, 19.06, 24.62], [0.36, 3.82, 24.98], [2.74, 2.42, 24.96], [2.42, 4.5, 26.44], [0.56, 1.23, 26.18], [4.01, 2.91, 26.5], [2.53, 9.53, 6.66], [3.96, 8.11, 6.58], [1.1, 10.95, 6.58], [0.26, 11.31, 7.91], [4.81, 7.75, 7.91], [0.91, 6.35, 7.77], [3.65, 10.28, 8.11], [1.41, 8.78, 8.11], [1.16, 11.27, 9.28], [3.9, 7.79, 9.28], [2.53, 9.53, 9.69], [3.25, 6.35, 10.62], [3.18, 11.03, 10.94], [1.88, 8.03, 10.93], [0.94, 8.11, 12.26], [4.12, 10.95, 12.26], [4.87, 9.53, 12.26], [4.4, 7.03, 12.26], [0.66, 12.03, 12.26], [1.87, 8.03, 13.6], [3.19, 11.03, 13.6], [3.25, 6.35, 13.88], [2.53, 9.53, 14.89], [3.91, 7.85, 15.17], [1.15, 11.2, 15.17], [4.91, 11.28, 16.51], [0.16, 7.78, 16.51], [0.91, 6.35, 16.51], [3.69, 10.2, 16.51], [1.38, 8.86, 16.51], [1.15, 11.2, 17.85], [3.91, 7.85, 17.85], [2.53, 9.53, 18.13], [3.25, 6.35, 19.14], [3.19, 11.03, 19.42], [1.87, 8.03, 19.42], [0.94, 8.11, 20.76], [4.12, 10.95, 20.76], [4.87, 9.53, 20.76], [4.4, 7.03, 20.76], [0.66, 12.03, 20.76], [1.86, 8.04, 22.12], [3.2, 11.02, 22.12], [3.24, 6.34, 22.36], [2.53, 9.53, 23.37], [3.92, 7.82, 23.7], [1.16, 11.25, 23.7], [4.9, 11.36, 25.01], [0.18, 7.71, 25.01], [0.94, 6.3, 25.12], [3.69, 10.27, 25.01], [1.38, 8.82, 25.02], [1.2, 11.26, 26.35], [3.88, 7.83, 26.34], [2.55, 9.59, 26.57], [1.1, 15.88, 6.66], [2.53, 14.46, 6.58], [4.35, 17.3, 6.58], [3.51, 17.66, 7.91], [3.37, 14.11, 7.91], [4.16, 12.71, 7.77], [2.22, 16.64, 8.11], [4.66, 15.13, 8.11], [4.41, 17.62, 9.28], [2.47, 14.15, 9.28], [1.1, 15.88, 9.69], [1.81, 12.71, 10.62], [1.75, 17.39, 10.94], [0.45, 14.38, 10.93], [4.19, 14.46, 12.26], [2.69, 17.31, 12.26], [3.44, 15.88, 12.26], [2.97, 13.38, 12.26], [3.91, 18.39, 12.26], [0.44, 14.38, 13.6], [1.76, 17.38, 13.6], [1.81, 12.71, 13.88], [1.1, 15.88, 14.89], [2.48, 14.21, 15.17], [4.4, 17.56, 15.17], [3.47, 17.64, 16.51], [3.41, 14.13, 16.51], [4.16, 12.71, 16.51], [2.25, 16.56, 16.51], [4.62, 15.21, 16.51], [4.4, 17.56, 17.85], [2.48, 14.21, 17.85], [1.1, 15.88, 18.13], [1.81, 12.71, 19.14], [1.76, 17.38, 19.42], [0.44, 14.38, 19.42], [4.19, 14.46, 20.76], [2.69, 17.31, 20.76], [3.44, 15.88, 20.76], [2.97, 13.38, 20.76], [3.91, 18.39, 20.76], [0.44, 14.39, 22.12], [1.79, 17.38, 22.11], [1.82, 12.73, 22.36], [1.16, 15.9, 23.37], [2.49, 14.22, 23.74], [4.46, 17.49, 23.6], [3.53, 17.71, 24.91], [3.45, 14.23, 25.05], [4.15, 12.77, 25.12], [2.3, 16.64, 25.03], [4.71, 15.26, 25.04], [4.51, 17.85, 26.22], [2.63, 14.52, 26.45], [1.01, 16.21, 26.59], [3.62, 3.0, 39.5], [3.98, 0.41, 38.89], [1.44, 1.71, 37.9], [3.74, 2.94, 37.12], [3.99, 0.4, 36.24], [1.63, 1.62, 35.29], [3.96, 2.83, 34.42], [4.3, 0.24, 33.52], [1.78, 1.52, 32.64], [4.03, 2.54, 31.65], [0.11, 0.03, 30.61], [2.3, 1.41, 29.54], [4.56, 2.58, 29.07], [4.68, 0.06, 27.9], [0.88, 6.81, 39.5], [1.25, 4.23, 38.89], [3.39, 5.52, 37.9], [1.0, 6.75, 37.12], [1.26, 4.21, 36.24], [3.58, 5.43, 35.29], [1.22, 6.64, 34.42], [1.57, 4.05, 33.52], [3.96, 5.2, 32.6], [1.52, 6.61, 31.8], [1.65, 4.02, 31.01], [3.99, 5.04, 29.9], [1.57, 6.54, 29.27], [1.85, 4.23, 28.33], [2.83, 10.62, 39.5], [3.2, 8.04, 38.89], [0.66, 9.34, 37.9], [2.95, 10.57, 37.12], [3.21, 8.03, 36.24], [0.85, 9.24, 35.29], [3.17, 10.45, 34.42], [3.52, 7.87, 33.52], [1.03, 9.16, 32.67], [3.25, 10.25, 31.74], [3.9, 7.67, 30.9], [1.43, 9.11, 29.76], [3.68, 10.08, 29.07], [3.92, 7.54, 28.31], [4.78, 14.43, 39.5], [0.46, 11.85, 38.89], [2.61, 13.15, 37.9], [4.9, 14.38, 37.12], [0.48, 11.84, 36.24], [2.8, 13.05, 35.29], [0.44, 14.26, 34.42], [0.78, 11.68, 33.52], [3.06, 12.87, 32.63], [0.59, 14.17, 31.78], [0.75, 11.63, 31.0], [3.05, 12.56, 29.87], [0.63, 14.05, 29.23], [0.88, 11.64, 28.29], [2.05, 18.24, 39.5], [2.41, 15.66, 38.89], [4.56, 16.96, 37.9], [2.17, 18.19, 37.12], [2.43, 15.65, 36.24], [4.75, 16.86, 35.29], [2.39, 18.07, 34.42], [2.73, 15.49, 33.52], [0.51, 16.71, 32.5], [2.8, 18.1, 31.62], [2.92, 15.37, 30.92], [0.54, 16.63, 29.72], [2.85, 17.8, 29.03], [2.98, 14.92, 28.34]], "relaxed_positions_A": [[3.96, 3.18, 6.66], [0.71, 1.76, 6.58], [2.53, 4.6, 6.58], [1.69, 4.95, 7.91], [1.56, 1.4, 7.91], [2.72, 19.06, 7.77], [0.4, 3.93, 8.11], [2.84, 2.42, 8.11], [2.59, 4.91, 9.28], [0.65, 1.44, 9.28], [3.96, 3.18, 9.69], [4.68, 0.0, 10.62], [4.61, 4.68, 10.94], [3.31, 1.67, 10.93], [2.37, 1.75, 12.26], [0.87, 4.6, 12.26], [1.62, 3.18, 12.26], [1.16, 0.67, 12.26], [2.09, 5.68, 12.26], [3.3, 1.67, 13.6], [4.63, 4.68, 13.6], [0.0, 0.0, 13.88], [3.96, 3.18, 14.89], [0.66, 1.5, 15.17], [2.59, 4.85, 15.17], [1.66, 4.93, 16.51], [1.59, 1.42, 16.51], [2.34, 0.0, 16.51], [0.44, 3.85, 16.51], [2.81, 2.5, 16.51], [2.59, 4.85, 17.85], [0.66, 1.5, 17.85], [3.96, 3.18, 18.13], [0.0, 0.0, 19.14], [4.63, 4.68, 19.42], [3.3, 1.67, 19.42], [2.37, 1.75, 20.76], [0.87, 4.6, 20.76], [1.62, 3.18, 20.76], [1.16, 0.67, 20.76], [2.09, 5.68, 20.76], [3.29, 1.67, 22.08], [4.61, 4.68, 22.09], [5.06, 19.05, 22.35], [3.9, 3.17, 23.34], [0.59, 1.56, 23.57], [2.59, 4.87, 23.74], [1.62, 4.86, 25.05], [1.52, 1.35, 24.88], [2.7, 19.06, 24.6], [0.36, 3.83, 24.96], [2.74, 2.42, 24.94], [2.4, 4.49, 26.45], [0.56, 1.27, 26.19], [3.99, 2.95, 26.49], [2.53, 9.53, 6.66], [3.96, 8.11, 6.58], [1.1, 10.95, 6.58], [0.26, 11.31, 7.91], [4.81, 7.75, 7.91], [0.91, 6.35, 7.77], [3.65, 10.28, 8.11], [1.41, 8.78, 8.11], [1.16, 11.27, 9.28], [3.9, 7.79, 9.28], [2.53, 9.53, 9.69], [3.25, 6.35, 10.62], [3.18, 11.03, 10.94], [1.88, 8.03, 10.93], [0.94, 8.11, 12.26], [4.12, 10.95, 12.26], [4.87, 9.53, 12.26], [4.4, 7.03, 12.26], [0.66, 12.03, 12.26], [1.87, 8.03, 13.6], [3.19, 11.03, 13.6], [3.25, 6.35, 13.88], [2.53, 9.53, 14.89], [3.91, 7.85, 15.17], [1.15, 11.2, 15.17], [4.91, 11.28, 16.51], [0.16, 7.78, 16.51], [0.91, 6.35, 16.51], [3.69, 10.2, 16.51], [1.38, 8.86, 16.51], [1.15, 11.2, 17.85], [3.91, 7.85, 17.85], [2.53, 9.53, 18.13], [3.25, 6.35, 19.14], [3.19, 11.03, 19.42], [1.87, 8.03, 19.42], [0.94, 8.11, 20.76], [4.12, 10.95, 20.76], [4.87, 9.53, 20.76], [4.4, 7.03, 20.76], [0.66, 12.03, 20.76], [1.87, 8.03, 22.1], [3.19, 11.03, 22.1], [3.24, 6.35, 22.38], [2.53, 9.53, 23.39], [3.92, 7.82, 23.68], [1.16, 11.25, 23.68], [4.89, 11.36, 25.0], [0.18, 7.73, 25.01], [0.94, 6.32, 25.11], [3.69, 10.27, 24.99], [1.37, 8.83, 25.0], [1.18, 11.23, 26.33], [3.88, 7.86, 26.32], [2.54, 9.59, 26.59], [1.1, 15.88, 6.66], [2.53, 14.46, 6.58], [4.35, 17.3, 6.58], [3.51, 17.66, 7.91], [3.37, 14.11, 7.91], [4.16, 12.71, 7.77], [2.22, 16.64, 8.11], [4.66, 15.13, 8.11], [4.41, 17.62, 9.28], [2.47, 14.15, 9.28], [1.1, 15.88, 9.69], [1.81, 12.71, 10.62], [1.75, 17.39, 10.94], [0.45, 14.38, 10.93], [4.19, 14.46, 12.26], [2.69, 17.31, 12.26], [3.44, 15.88, 12.26], [2.97, 13.38, 12.26], [3.91, 18.39, 12.26], [0.44, 14.38, 13.6], [1.76, 17.38, 13.6], [1.81, 12.71, 13.88], [1.1, 15.88, 14.89], [2.48, 14.21, 15.17], [4.4, 17.56, 15.17], [3.47, 17.64, 16.51], [3.41, 14.13, 16.51], [4.16, 12.71, 16.51], [2.25, 16.56, 16.51], [4.62, 15.21, 16.51], [4.4, 17.56, 17.85], [2.48, 14.21, 17.85], [1.1, 15.88, 18.13], [1.81, 12.71, 19.14], [1.76, 17.38, 19.42], [0.44, 14.38, 19.42], [4.19, 14.46, 20.76], [2.69, 17.31, 20.76], [3.44, 15.88, 20.76], [2.97, 13.38, 20.76], [3.91, 18.39, 20.76], [0.45, 14.39, 22.1], [1.77, 17.38, 22.09], [1.82, 12.73, 22.38], [1.16, 15.9, 23.39], [2.49, 14.23, 23.74], [4.45, 17.5, 23.59], [3.52, 17.72, 24.91], [3.46, 14.23, 25.05], [4.16, 12.78, 25.08], [2.31, 16.64, 25.02], [4.7, 15.28, 25.03], [4.51, 17.87, 26.21], [2.63, 14.51, 26.44], [1.02, 16.23, 26.61], [3.67, 2.95, 39.47], [4.03, 0.36, 38.86], [1.5, 1.66, 37.87], [3.79, 2.89, 37.09], [4.05, 0.35, 36.21], [1.68, 1.57, 35.26], [4.01, 2.78, 34.39], [4.35, 0.19, 33.5], [1.79, 1.48, 32.61], [4.05, 2.5, 31.63], [0.1, -0.01, 30.61], [2.25, 1.32, 29.59], [4.47, 2.56, 29.06], [4.64, 0.07, 27.95], [0.94, 6.76, 39.47], [1.3, 4.18, 38.86], [3.45, 5.47, 37.87], [1.06, 6.7, 37.09], [1.31, 4.16, 36.21], [3.63, 5.38, 35.26], [1.28, 6.59, 34.39], [1.62, 4.0, 33.5], [3.98, 5.17, 32.58], [1.56, 6.57, 31.76], [1.67, 3.95, 30.96], [4.01, 5.05, 29.9], [1.6, 6.48, 29.23], [1.85, 4.09, 28.37], [2.89, 10.57, 39.47], [3.25, 7.99, 38.86], [0.71, 9.28, 37.87], [3.01, 10.52, 37.09], [3.26, 7.97, 36.21], [0.9, 9.19, 35.26], [3.23, 10.4, 34.39], [3.57, 7.82, 33.5], [1.02, 9.13, 32.64], [3.26, 10.23, 31.71], [3.92, 7.65, 30.87], [1.44, 9.05, 29.8], [3.7, 10.08, 29.07], [3.96, 7.54, 28.31], [4.83, 14.38, 39.47], [0.52, 11.8, 38.86], [2.66, 13.1, 37.87], [4.95, 14.33, 37.09], [0.53, 11.79, 36.21], [2.85, 13.0, 35.26], [0.49, 14.21, 34.39], [0.84, 11.63, 33.5], [3.09, 12.86, 32.61], [0.62, 14.14, 31.75], [0.78, 11.6, 30.96], [3.06, 12.56, 29.89], [0.64, 14.03, 29.21], [0.89, 11.59, 28.31], [2.1, 18.19, 39.47], [2.46, 15.61, 38.86], [4.61, 16.91, 37.87], [2.22, 18.14, 37.09], [2.48, 15.6, 36.21], [4.8, 16.81, 35.26], [2.44, 18.02, 34.39], [2.79, 15.44, 33.5], [0.56, 16.65, 32.47], [2.82, 18.05, 31.62], [2.94, 15.33, 30.89], [0.54, 16.6, 29.74], [2.83, 17.73, 29.01], [2.98, 14.92, 28.34]], "largest_force_eV_per_A": 0.063}, "run_times": ["structure search with the learned potential PET-MAD and D3 (235 atoms): 1,144 s on 16 vCPUs (AMD EPYC).", "r²SCAN+rVV10 potentials and edges of a bulk crystal in our DFT code (11 atoms): 5 s on 16 vCPUs (AMD EPYC).", "HSE06 band edges of a bulk crystal in our DFT code (11 atoms): 7 s on 16 vCPUs (AMD EPYC).", "r²SCAN+rVV10 relaxation of a slab in our DFT code, 5 runs (70 to 235 atoms): 206 to 2,825 s each on 16 vCPUs (Intel Xeon).", "r²SCAN+rVV10 single point of a slab in our DFT code, 2 runs (235 atoms): 367 to 676 s each on 60 vCPUs (Intel Xeon).", "r²SCAN+rVV10 single point of a slab in our DFT code, 3 runs (70 to 165 atoms): 117 to 608 s each on 16 vCPUs (Intel Xeon)."]}